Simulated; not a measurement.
{"reaction": "Ta(CH3)3Cl2 + BH3 → TaH(CH3)3Cl + BH2Cl", "what": "Exchange of ligands in the gas: Cl on Ta changes places with H on the B of BH3.", "about": "One reaction of two uncharged molecules in the gas. The first is a precursor for atomic layer or chemical vapour deposition, a fragment of one or the product of its earlier exchanges, and the other a co-reactant, etchant, by-product or radical that it may meet. Such reactions run where doses overlap, and are only analogues of those on a surface. The reaction was listed by rule, so the same pair may react faster in another way, and its molecules may never have been made. Each is taken as a monomer, though some, such as BH3 and many of Al's, dimerise. Formulas show which atoms are joined, and no multiple bonds.", "method": {"program": "PySCF 2.15.1, in Gaussian basis sets with density fitting. Elements beyond Kr have scalar-relativistic core potentials, and lighter ones no relativity.", "search": "The learned potential OrbMol-v2 searched each molecule's shapes, conformers and spins. It sought the path from random guesses with the bonds half made, and by drawing the free molecules together, and followed each saddle down on both sides. Isomers of one complex are taken to interconvert freely.", "structures": "The lowest few forms of each molecule and the lowest path's saddles were relaxed in ωB97X-D3(BJ), in def2-TZVP with def2-SVP on C and H. So were that path's intermediates, and the reactants' complex and the deepest one where the potential binds them by over 34 kJ/mol, in one whole spin. That functional also gave the harmonic vibrations (by finite differences), the dipoles, the Mayer bond orders and the Hirshfeld charges, whose free atoms are spherical, spin-restricted Hartree–Fock ones.", "energies": "Single points on those structures in def2-TZVPD, with no counterpoise correction. ωB97M-V is the main method, and each molecule has the spin that is lowest in it. Open shells are unrestricted, and so is a singlet saddle, pair's complex or molecule with a partly filled d shell, where ωB97X-D3(BJ) finds that lower. Those states were tested for stability only in that functional, from which the others start. The d⁰ molecules of Cr, Ru and Os were tested too, unless a doubt says otherwise, but are taken as open shells only where all four functionals prefer that by 8 kJ/mol or more, since exact exchange favours it. Other singlet molecules are restricted and untested. r²SCAN has no exact exchange, and usually puts barriers too low. Spin–orbit coupling is left out, but for the levels of free O, OH and halogen atoms, which are from separate first-order PBE0 runs in our DFT code.", "CCSD(T)": "On restricted Hartree–Fock orbitals with a frozen core, in def2-TZVPP, plus MP2's change on going to def2-QZVPP. It isn't extrapolated to a complete basis. Transition metals' outer s and p shells, and the d shells of Ga to Br and In to I, are correlated in these valence bases with no counterpoise correction, which overbinds their saddles and complexes (by up to 26 kJ/mol, or 39%, in a few tests in MP2).", "thermal_terms": "Ideal gases at 1 bar, of rigid rotors with unscaled harmonic vibrations, each in one conformer. The entropy of modes under about 100 cm⁻¹ is damped by Grimme's formula. All the methods share these terms.", "rates": "Transition-state theory from the free reactants over each saddle, with Eckart's tunnelling. That is in series with their meeting, as hard spheres 5 Å across, and with the products' parting, by detailed balance with such a meeting (or for a single product, with its falling apart at kT/h). They're forward rates, in the limit of high pressure, with any complex in a steady state. An error of 10 kJ/mol changes one eightfold at 300 °C. The shared entropies' error can be tenfold too, and isn't in the spread."}, "known_errors": ["Against measurements on small molecules, ωB97M-V missed three of our five marks. Its reaction enthalpies are off by 7 kJ/mol on average (8%) in 27 cases with no transition metal, which passed, and by 20 (24%) in 14 with one, which missed. Its 16 rates of abstraction are off threefold on average, which passed. Its 12 other rates are off twentyfold, and their changes between like cases by 106%, which missed. The worst are its only two of transition metals: Ti(NMe2)4 with NH3 is ten million times too slow, for no known reason, and Fe(CO)4 with H2, which changes spin, 20,000 times too fast. Its 20 activation energies are off by 7 kJ/mol (42%), which missed. In that order CCSD(T), which lacks that Ti case, is off by 6%, 16%, elevenfold, eightfold and 21%. Four more cases have no calculated rate. Nearly all the rates are of silanes and germanes, and none is of Mo, W, Ru, Rh or Ir, nor of an exchange between centres, a silylation, an addition to an oxo or a transfer of O.", "In 47 random cases with a rate, most of them small, a separate search from other random starts gave one over ten times higher in 1 (2%), by 300,000 times, and over ten times lower in 2.", "DFT refines only the potential's lowest saddle for a stage, unless that fails. "], "molecules": {"Ta(CH3)3Cl2": {"spin": "singlet", "reacting_bonds": ["Ta–Cl 2.33 Å, order 1.11"], "charges_e": ["Ta +0.68"], "dipole_D": 0.05, "symmetry_number": 6}, "BH3": {"spin": "singlet", "reacting_bonds": ["B–H 1.20 Å, order 0.98"], "charges_e": ["B +0.18"], "dipole_D": 0.0, "symmetry_number": 6}, "TaH(CH3)3Cl": {"spin": "singlet", "reacting_bonds": ["Ta–H 1.75 Å, order 0.96"], "charges_e": ["Ta +0.65"], "dipole_D": 1.07, "symmetry_number": 1}, "BH2Cl": {"spin": "singlet", "reacting_bonds": ["B–Cl 1.74 Å, order 1.32"], "charges_e": ["B +0.17"], "dipole_D": 0.64, "symmetry_number": 2}}, "reaction_enthalpy_at_298_K_kJ_mol": {"ωB97M-V": 80.2, "PW6B95-D3(BJ)": 82.7, "PBE0-D3(BJ)": 78.5, "r²SCAN-D4": 84.5, "CCSD(T)": 86.5, "range": "8.0 kJ/mol, 10% of their mean size", "signs": "agree"}, "of_which_zero_point_kJ_mol": 2.4, "reaction_entropy_at_298_K_J_mol_K": 21.2, "ωB97M-V_reaction_free_energy_at_1_bar_kJ_mol": {"100 °C": 71.4, "200 °C": 68.1, "300 °C": 64.6, "400 °C": 61.0}, "paths": [{"whole_spin": "singlet", "tries": 64, "path": "The lowest found. A lower one may exist.", "stages": [{"no_barrier": "On the potential the free reactants can fall together into an intermediate with both the old and the new bonds with no barrier. ωB97X-D3(BJ) single points at 20 places on that approach, from +2 to -73 kJ/mol over those molecules in their lowest spins, show none over 4 kJ/mol, though one between two of them wouldn't show, and that functional and basis tend to bind more than ωB97M-V does."}, {"no_barrier": "On the potential the free products can fall together into an intermediate with both the old and the new bonds with no barrier. ωB97X-D3(BJ) single points at 25 places on that approach, from +4 to -196 kJ/mol over those molecules in their lowest spins, show none over 4 kJ/mol, though one between two of them wouldn't show, and that functional and basis tend to bind more than ωB97M-V does."}], "lowest_complexes_found": [{"what": "the reactants' complex", "enthalpy_over_the_free_reactants_at_298_K_kJ_mol": {"ωB97M-V": -106.5, "PW6B95-D3(BJ)": -122.4, "PBE0-D3(BJ)": -128.6, "r²SCAN-D4": -120.1, "range": "22.1 kJ/mol, 19% of their mean size", "signs": "agree"}, "entropy_at_298_K_J_mol_K": -161.1, "parting": ["Ta–Cl 2.36 Å, order 1.13", "B–H 1.27 Å, order 0.61"], "forming": ["Ta–H 1.96 Å, order 0.36", "B–Cl 3.50 Å, order 0.00"], "other_bonds_between_the_two": ["Ta–B 2.28 Å, order 0.50", "Ta–H 2.00 Å, order 0.32", "C–B 1.62 Å, order 0.99"], "charge_on_the_first_reactants_atoms_e": 0.1}, {"what": "an intermediate with both the old and the new bonds", "enthalpy_over_the_free_reactants_at_298_K_kJ_mol": {"ωB97M-V": -74.0, "PW6B95-D3(BJ)": -87.2, "PBE0-D3(BJ)": -89.1, "r²SCAN-D4": -79.2, "range": "15.1 kJ/mol, 18% of their mean size", "signs": "agree"}, "entropy_at_298_K_J_mol_K": -171.5, "parting": ["Ta–Cl 2.69 Å, order 0.35", "B–H 1.26 Å, order 0.66"], "forming": ["Ta–H 2.03 Å, order 0.28", "B–Cl 1.87 Å, order 0.92"], "other_bonds_between_the_two": ["Ta–B 2.35 Å, order 0.42", "Ta–H 2.03 Å, order 0.28"], "charge_on_the_first_reactants_atoms_e": 0.08}]}], "rates": {"no_saddle": "The methods enter only by the reaction's free energy, so their agreement says nothing of the rate's error.", "°C": [100, 200, 300, 400], "log10_rate_constant_cm3_per_molecule_and_s": {"ωB97M-V": [-19.5, -16.9, -15.3, -14.1], "PW6B95-D3(BJ)": [-19.8, -17.2, -15.5, -14.3], "PBE0-D3(BJ)": [-19.2, -16.8, -15.1, -13.9], "r²SCAN-D4": [-20.1, -17.4, -15.7, -14.4], "CCSD(T)": [-20.3, -17.6, -15.8, -14.6], "range": [1.1, 0.8, 0.7, 0.7]}, "ωB97M-V_log10_chance_per_collision": [-10.2, -7.8, -6.1, -5.0], "ωB97M-V_limited_at_300_°C_by": "the products' parting, so this is only a ceiling, and the need to line up can make the real rate far lower"}, "run_times": ["search over shapes, conformers and spins, with the learned potential OrbMol-v2, 4 runs (4 to 15 atoms): 12 to 43 s each on 4 vCPUs (AMD EPYC).", "ωB97X-D3(BJ) relaxations and vibrations, and single points in four functionals, in PySCF, 2 runs (15 atoms): 333 to 556 s each on 8 vCPUs (AMD EPYC).", "ωB97X-D3(BJ) relaxations and vibrations, and single points in four functionals, in PySCF, 2 runs (4 atoms): 14 to 18 s each on 4 vCPUs (AMD EPYC).", "search for a reaction's path, with the learned potential OrbMol-v2 (19 atoms): 584 s on 16 vCPUs (AMD EPYC).", "ωB97X-D3(BJ) single points along a path, in PySCF, 2 runs (19 atoms): 311 to 348 s each on 8 vCPUs (AMD EPYC, Intel Xeon).", "ωB97X-D3(BJ) relaxation of a complex, its vibrations, and single points in four functionals, in PySCF, 2 runs (19 atoms): 1,160 to 1,533 s each on 8 vCPUs (AMD EPYC).", "CCSD(T) in a triple-zeta basis, and MP2 in that and a quadruple-zeta one, in PySCF, 2 runs (15 atoms): 1,866 to 2,307 s each on 16 vCPUs (AMD EPYC, Intel Xeon).", "CCSD(T) in a triple-zeta basis, and MP2 in that and a quadruple-zeta one, in PySCF, 2 runs (4 atoms): 5 to 42 s each on 4 vCPUs (AMD EPYC)."]}